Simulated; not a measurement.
{"material": "Pm-3m CsCl(100) on Fm-3m NiO(100)", "family": "junctions of semiconductors and insulators", "design": {"substrate": "NiO", "film": "CsCl", "fit": 1}, "method": "One abrupt interface between two stoichiometric slabs in vacuum, at 0 K, with the film strained to the substrate. Indices are on the axes of each space group's standard setting. Each crystal was relaxed beforehand in r²SCAN+rVV10 in VASP. The learned potential PET-MAD ranked its faces and endings, and with D3 chose the arrangement, and but for magnetic metals and some other magnets set the film's thinning and inner displacements and each slab's far face, which DFT holds as they are. r²SCAN+rVV10 in our DFT code (PAW, 480 eV, dipole correction) relaxed up to 6 Å on each side of the interface, and the same atoms of each slab alone, for up to three pairs of endings. The values are those of the pair with the highest work of separation less the cost of its two cuts, which is the potential's less what the bare slabs gain in DFT. Band edges are those of the unstrained bulk crystals in HSE06, plus any spin–orbit shift from r²SCAN in VASP, lined up by the atoms' potentials in each slab's middle, and followed to the interface along any field there.", "check_against_measurements": {"summary": "The valence offsets were compared with published measurements on 103 pairs, whatever face was measured, and the conduction offsets on 40, many of them derived from measured gaps. They were 0.91 and 0.93 eV off (root mean square). Half of the valence offsets were within 0.38 eV, but 19 missed by over 1 eV, and the worst by 3.9 eV. Sorted afterwards, those with a face that is said to be made neutral by a partly filled plane, or with a warning of a field, did no better than predicting no change, and those with a gap of over 6 eV were about 1.2 eV off. The work and the dipole are unchecked. About a fifth of the library was added after this comparison: most of its magnets, ordered alloys and semimetals, every crystal of over 24 atoms, and those with Pr, Nd or a noble gas.", "properties": {"valence offset": {"bar": "missed, with a mean error in a change of 0.92 eV, against a bar of 0.35 and 1.76 for predicting no change", "least_change_taken_as_resolved": "0.95 eV"}, "conduction offset": {"bar": "missed, with a mean error in a change of 0.70 eV, against a bar of 0.35 and 1.42 for predicting no change", "least_change_taken_as_resolved": "0.95 eV"}}}, "known_limit": "Our DFT code often warns that a k-mesh, which is shifted off Γ, lacks the crystal's symmetry. For 107 bulk crystals with that warning, the HSE06 gaps were within 0.1 eV of VASP's. Its effect on the slabs is untested.", "warnings": ["HSE06 can miss a magnet's gap by over 1 eV. It makes those of iron(III)'s and chromium(III)'s oxides too wide, and those of manganese(II)'s compounds too narrow.", "Nothing tests how far the two crystals would react in time, or whether this interface could be grown. Other faces, endings or oxygen contents can give very different values."], "caution": "Some of these results are doubtful; see the notes after them.", "substrate": {"formula": "NiO", "space_group": "Fm-3m", "lattice_lengths_A": [4.149, 4.149, 4.149], "face": "(100)", "cells_in_the_ending": 1, "outer_planes_before_relaxing": "Ni₂O₂, Ni₂O₂ at 2.1 Å", "on_the_relaxed_bare_face": "each element's outermost atom lies at a depth of 0.0 Å for O and 0.0 Å for Ni", "space_group_note": "The group is that without the spins. The cell was relaxed in a magnetic order of lower symmetry.", "hse06_gap_eV": 4.63, "r2scan_rvv10_gap_without_spin_orbit_coupling_eV": 2.4, "spin_orbit_coupling_included": false, "bare_ionisation_energy_eV": 6.06, "bare_electron_affinity_eV": 1.43}, "film": {"formula": "CsCl", "space_group": "Pm-3m", "lattice_lengths_A": [4.092, 4.092, 4.092], "face": "(100)", "cells_in_the_ending": 2, "outer_planes_before_relaxing": "Cl, Cs₂ at 2.0 Å", "on_the_relaxed_bare_face": "each element's outermost atom lies at a depth of 0.0 Å for Cl and 1.6 Å for Cs", "note": "The lattice lengths are the unstrained crystal's, and the bare levels the strained film's.", "hse06_gap_eV": 6.59, "r2scan_rvv10_gap_without_spin_orbit_coupling_eV": 5.82, "spin_orbit_coupling_included": true, "bare_ionisation_energy_eV": 8.28, "bare_electron_affinity_eV": 1.7}, "fit": "2 cells of CsCl(100) on 2 of NiO(100), with [01-1] along [01-1], in 34.4 Å² and 92 atoms; the film is strained by +1.5% and +1.3% in the plane and −0.7% along its normal", "values": {"valence_offset_eV": -2.71, "conduction_offset_eV": -0.74, "work_of_separation_J_per_m2": 0.41, "shortest_distance_across_A": 2.49, "interface_dipole_eV": -0.48, "alignment": "staggered (type II), with the lower conduction edge in CsCl and the higher valence edge in NiO"}, "standard_errors": {}, "definitions": {"valence_offset_eV": "The film's valence edge less the substrate's.", "conduction_offset_eV": "The film's conduction edge less the substrate's.", "work_of_separation_J_per_m2": "The energy to part the interface into two relaxed slabs, with the film still strained.", "shortest_distance_across_A": "The shortest distance between an atom of the substrate and one of the film.", "interface_dipole_eV": "How far joining raises the film's levels against the substrate's, from where a common vacuum level puts them."}, "search": ["the learned potential PET-MAD, with D3's dispersion, relaxed 32 placings of 2 pairs of endings, and has a work of separation of 0.38 J/m² for this one", "NiO ends, before relaxing and in one cell of its face, in Ni₂O₂, Ni₂O₂ at 2.1 Å", "CsCl(100) is made neutral by a partly filled outer plane, and ends, before relaxing and in 2 cells of its face, in Cl, Cs₂ at 2.0 Å", "the potential has no spin, and was given Mg in place of Ni"], "other_endings": ["in the same DFT with CsCl ending in Cs, Cl₂ at 2.0 Å, which ranks 0.16 J/m² behind: valence offset +0.83 eV, conduction offset +2.79 eV, dipole −0.39 eV and work of separation 0.21 J/m², with a bare ionisation energy of 4.84 eV for CsCl and Cs–O nearest across (its joined cell's furthest atom, of Cs, moved 0.46 Å)"], "bonding": "shortest distance across 2.49 Å (Cl–Ni, the film's atom first); contacts within 1.17 times their covalent radii and 0.7 Å of both atoms' shortest: Cl–Ni 2.9 per nm² at 2.49 Å, Cs–Ni 5.8 per nm² at 4.20 Å", "magnetism": ["bulk NiO is antiferromagnetic, with 1.6 µB on Ni, which came lowest from 3 collinear starts in VASP's r²SCAN before it was relaxed, by 170 meV for each magnetic atom; longer and non-collinear orders weren't tried, and the real crystal's may differ", "in our DFT code's spheres, which differ from VASP's, its magnetic atoms nearest the interface have 1.5 to 1.6 µB on Ni, against 1.6 µB on Ni at the bare face; inside the slab they have 1.6 µB on Ni", "NiO's cells are counted as magnetic ones, and its slab's moments needn't cancel", "with spins started as in the bulk, the joined cell has 0.0 µB, and its parts 0.0"], "moments_of_the_structures_atoms_bohr_magnetons": [1.56, 0.06, -1.56, -0.06, 1.58, -0.03, -1.58, 0.03, 1.56, -0.0, -1.56, 0.0, 1.57, -0.0, -1.57, 0.0, 1.57, -0.0, -1.57, 0.0, 1.57, -0.0, -1.57, -0.0, 1.56, -0.0, -1.56, 0.0, 1.57, 0.04, -1.57, -0.04, 1.54, -0.05, -1.53, 0.05, 1.56, 0.06, -1.56, -0.06, 1.58, -0.03, -1.58, 0.03, 1.56, -0.0, -1.56, 0.0, 1.57, -0.0, -1.57, 0.0, 1.57, -0.0, -1.57, 0.0, 1.57, 0.0, -1.57, -0.0, 1.56, -0.0, -1.57, 0.0, 1.57, 0.01, -1.57, -0.04, 1.59, -0.05, -1.54, 0.05, 0.0, -0.0, 0.0, -0.0, -0.0, 0.0, -0.0, 0.0, 0.0, 0.0, 0.0, -0.0, 0.0, 0.0, 0.0, -0.0, 0.0, -0.0, 0.0, 0.03], "structure": {"cell_A": [[0.0, 5.862, 0.0], [-5.873, 0.0, 0.0], [0.0, 0.0, 53.76]], "symbols": "Ni O Ni O Ni O Ni O Ni O Ni O Ni O Ni O Ni O Ni O Ni O Ni O Ni O Ni O Ni O Ni O Ni O Ni O Ni O Ni O Ni O Ni O Ni O Ni O Ni O Ni O Ni O Ni O Ni O Ni O Ni O Ni O Ni O Ni O Ni O Ni O Cl Cs Cs Cl Cl Cs Cs Cl Cl Cs Cs Cl Cl Cs Cs Cl Cl Cs Cs Cl", "substrate_atoms": 72, "positions_from_the_learned_potential_A": [[-2.94, 5.84, 7.38], [-1.47, 1.44, 7.36], [-2.94, 2.91, 7.38], [-1.47, 4.37, 7.36], [-1.47, 1.44, 9.48], [-2.94, 2.91, 9.5], [-1.47, 4.37, 9.48], [-2.94, 5.84, 9.49], [-2.94, 2.91, 11.58], [-1.47, 4.37, 11.6], [-2.94, 5.84, 11.58], [-1.47, 1.44, 11.6], [-1.47, 4.37, 13.69], [-2.94, 5.84, 13.69], [-1.47, 1.44, 13.69], [-2.94, 2.91, 13.69], [-2.94, 5.84, 15.76], [-1.47, 1.45, 15.76], [-2.94, 2.91, 15.76], [-1.47, 4.38, 15.76], [-1.47, 1.45, 17.84], [-2.94, 2.92, 17.84], [-1.47, 4.38, 17.84], [-2.94, 5.85, 17.84], [-2.93, 2.92, 19.95], [-1.47, 4.38, 19.92], [-2.93, 5.85, 19.95], [-1.47, 1.45, 19.93], [-1.46, 4.39, 22.06], [-2.93, 5.85, 22.03], [-1.46, 1.44, 22.06], [-2.93, 2.92, 22.02], [-2.93, 5.85, 24.12], [-1.47, 1.46, 24.15], [-2.93, 2.92, 24.13], [-1.48, 4.37, 24.15], [-0.0, 5.84, 7.38], [-4.41, 1.44, 7.36], [-0.0, 2.91, 7.38], [-4.41, 4.37, 7.36], [-4.41, 1.44, 9.48], [-0.0, 2.91, 9.5], [-4.41, 4.37, 9.48], [-0.0, 5.84, 9.49], [-0.0, 2.91, 11.58], [-4.41, 4.37, 11.6], [-0.0, 5.84, 11.58], [-4.41, 1.44, 11.6], [-4.4, 4.37, 13.69], [-5.87, 5.84, 13.69], [-4.4, 1.44, 13.69], [-5.87, 2.91, 13.69], [-5.87, 5.84, 15.76], [-4.4, 1.45, 15.76], [-5.87, 2.91, 15.76], [-4.4, 4.38, 15.76], [-4.4, 1.45, 17.84], [-5.87, 2.92, 17.84], [-4.4, 4.38, 17.84], [-5.87, 5.85, 17.84], [-5.87, 2.92, 19.95], [-4.4, 4.38, 19.92], [-5.87, 5.85, 19.95], [-4.4, 1.45, 19.92], [-4.41, 4.39, 22.06], [-5.87, 5.85, 22.03], [-4.41, 1.44, 22.06], [-5.87, 2.92, 22.02], [-5.87, 5.85, 24.29], [-4.39, 1.46, 24.15], [-5.87, 2.92, 24.11], [-4.39, 4.37, 24.15], [-2.92, 2.93, 46.4], [-5.86, 2.91, 44.74], [-2.92, 5.86, 44.74], [-2.93, 2.91, 42.58], [-5.86, 5.84, 42.8], [-5.86, 2.92, 40.67], [-2.92, 5.85, 40.67], [-2.92, 2.92, 38.64], [-5.86, 5.85, 38.64], [-5.86, 2.92, 36.61], [-2.92, 5.85, 36.61], [-2.92, 2.92, 34.57], [-5.86, 5.85, 34.57], [-5.86, 2.92, 32.54], [-2.92, 5.85, 32.54], [-2.92, 2.91, 30.29], [-5.86, 5.84, 30.52], [-5.85, 2.92, 28.42], [-2.92, 5.85, 28.46], [-5.86, 5.85, 26.84]], "relaxed_positions_A": [[-2.94, 5.84, 7.38], [-1.47, 1.44, 7.36], [-2.94, 2.91, 7.38], [-1.47, 4.37, 7.36], [-1.47, 1.44, 9.48], [-2.94, 2.91, 9.5], [-1.47, 4.37, 9.48], [-2.94, 5.84, 9.49], [-2.94, 2.91, 11.58], [-1.47, 4.37, 11.6], [-2.94, 5.84, 11.58], [-1.47, 1.44, 11.6], [-1.47, 4.37, 13.69], [-2.94, 5.84, 13.69], [-1.47, 1.44, 13.69], [-2.94, 2.91, 13.69], [-2.94, 5.84, 15.76], [-1.47, 1.45, 15.76], [-2.94, 2.91, 15.76], [-1.47, 4.38, 15.76], [-1.47, 1.45, 17.84], [-2.94, 2.92, 17.84], [-1.47, 4.38, 17.84], [-2.94, 5.85, 17.84], [-2.94, 2.92, 19.92], [-1.47, 4.38, 19.92], [-2.94, 5.85, 19.92], [-1.47, 1.45, 19.92], [-1.46, 4.39, 22.02], [-2.93, 5.85, 22.0], [-1.46, 1.45, 22.02], [-2.93, 2.92, 21.99], [-2.93, 5.87, 24.04], [-1.48, 1.48, 24.07], [-2.93, 2.94, 24.03], [-1.48, 4.38, 24.07], [-0.0, 5.84, 7.38], [-4.41, 1.44, 7.36], [-0.0, 2.91, 7.38], [-4.41, 4.37, 7.36], [-4.41, 1.44, 9.48], [-0.0, 2.91, 9.5], [-4.41, 4.37, 9.48], [-0.0, 5.84, 9.49], [-0.0, 2.91, 11.58], [-4.41, 4.37, 11.6], [-0.0, 5.84, 11.58], [-4.41, 1.44, 11.6], [-4.4, 4.37, 13.69], [-5.87, 5.84, 13.69], [-4.4, 1.44, 13.69], [-5.87, 2.91, 13.69], [-5.87, 5.84, 15.76], [-4.4, 1.45, 15.76], [-5.87, 2.91, 15.76], [-4.4, 4.38, 15.76], [-4.4, 1.45, 17.84], [-5.87, 2.92, 17.84], [-4.4, 4.38, 17.84], [-5.87, 5.85, 17.84], [-5.87, 2.92, 19.92], [-4.4, 4.38, 19.92], [-5.87, 5.85, 19.93], [-4.4, 1.45, 19.92], [-4.41, 4.39, 22.02], [-5.87, 5.85, 22.04], [-4.41, 1.45, 22.02], [-5.87, 2.92, 22.0], [-5.87, 5.86, 24.18], [-4.39, 1.48, 24.07], [-5.87, 2.93, 24.04], [-4.39, 4.38, 24.07], [-2.92, 2.93, 46.21], [-5.86, 2.91, 44.56], [-2.92, 5.85, 44.56], [-2.92, 2.91, 42.39], [-5.85, 5.84, 42.62], [-5.86, 2.91, 40.48], [-2.92, 5.85, 40.48], [-2.92, 2.91, 38.45], [-5.86, 5.85, 38.45], [-5.86, 2.91, 36.42], [-2.92, 5.85, 36.42], [-2.92, 2.91, 34.39], [-5.86, 5.85, 34.39], [-5.86, 2.91, 32.36], [-2.92, 5.85, 32.36], [-2.92, 2.91, 30.19], [-5.86, 5.85, 30.44], [-5.86, 2.92, 28.24], [-2.92, 5.85, 28.24], [-5.86, 5.85, 26.67]], "largest_force_eV_per_A": 0.067}, "notes_on_the_results": {"warnings": ["CsCl's bare levels, and so the dipole, are those of its partly filled plane, and may be far from a real surface's. So may the line-up, where the crystals hardly bond."]}, "run_times": ["structure search with the learned potential PET-MAD and D3 (92 atoms): 174 s on 16 vCPUs (AMD EPYC).", "r²SCAN+rVV10 potentials and edges of a bulk crystal in our DFT code, 2 runs (2 to 4 atoms): 5 to 7 s each on 16 vCPUs (AMD EPYC).", "HSE06 band edges of a bulk crystal in our DFT code, 2 runs (2 to 4 atoms): 5 to 9 s each on 16 vCPUs (AMD EPYC).", "r²SCAN+rVV10 relaxation of a slab in our DFT code, 5 runs (20 to 92 atoms): 27 to 1,052 s each on 16 vCPUs (AMD EPYC).", "r²SCAN+rVV10 single point of a slab in our DFT code, 5 runs (20 to 92 atoms): 12 to 308 s each on 16 vCPUs (AMD EPYC, Intel Xeon)."]}